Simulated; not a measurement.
{"series": "Wet etching by HO₂⁻, as an oxidant, with 3 further water molecules: Ge–H, with OH or SiH₃ on the centre", "what_changes": "the number of SiH₃ groups on the centre", "about": "These values are gathered from the members' own records, and the series may have further members that aren't given here. A pair of members is compared in the methods that have both. The methods disagree on it if two put it in opposite orders, each by more than any stated margin, and it's otherwise too close to tell if one is within that margin. Signs are counted likewise. A percentage is null where the mean size is within the margin. Agreement between methods doesn't show that they're right.", "quantities": [{"quantity": "the free-energy barrier at 25 °C, in kJ/mol, as the largest rise from the separate reactants, their complex or an intermediate", "methods_and_checks": ["Each cluster is a free molecule, whose name gives the bond that breaks after a dash, or as atoms 1 and 2 of its SMILES, and one step's rate isn't a film's etch rate. The functionals' values are def2-TZVPD single points by PySCF 2.15.1, in SMD water unless another continuum is named, on B3LYP-D4's structures, which a learned potential proposed, and with B3LYP-D4's vibrations. Any CCSD(T) is Psi4 1.11's DLPNO, with MP2's correction to the basis limit and ωB97M-V's solvation. The separate reactants are the cluster alone, and the etchant with its waters, each at 1 mol/L but for water, which is pure. Every method's barrier is along the path whose top is the lowest found by ωB97M-V, though it may start from a minimum beside that path, and every method's highest free energy is on that same path, which needn't be the lowest by the other methods. These calculations missed their check against measurements. ωB97M-V's barriers are 13 kJ/mol (17%) off on average for molecules in water, and order 49 of 53 clearly different pairs rightly, but its differences are about as far off as the measured ones are large. Against films' etch rates it's 27 kJ/mol (30%) off for Si, Ge and their compounds, and 44 (54%) too low for metals' oxides. It orders only 24 of 35 clear pairs of films rightly, and wrongly makes nitride faster than silica in dilute HF, and Ge slower than Si in H₂O₂.", "In our oxidations by peroxides, ωB97M-V is on average 14 kJ/mol (about 12% of the barrier) above CCSD(T) at 100 highest saddles whose O–O is over 1.7 Å, by up to 49, but on average level with it at 292 shorter ones. So a barrier with a long O–O is probably too high, and its choice between two mechanisms with unlike O–O lengths is unreliable.", "The products' complex is the lowest oxidised form that was found, which may lie further steps beyond the last saddle."], "members": [{"member": "Ge(OH)₃–H", "note": "Oxidation in several steps.", "ωB97M-V": 106.7, "PBE0-D3(BJ)": 91.7, "r²SCAN-D4": 54.6, "LC-ωPBE-D3(BJ)": 136.7, "CCSD(T)": 102.9, "ωB97M-V in C-PCM": 95.9}, {"member": "Ge(SiH₃)(OH)₂–H", "note": "Oxidation in one step.", "ωB97M-V": 114.2, "PBE0-D3(BJ)": 99.3, "r²SCAN-D4": 63.9, "LC-ωPBE-D3(BJ)": 142.0, "ωB97M-V in C-PCM": 105.3}, {"member": "Ge(SiH₃)₂(OH)–H", "note": "Oxidation in one step.", "ωB97M-V": 126.2, "PBE0-D3(BJ)": 109.7, "r²SCAN-D4": 74.3, "LC-ωPBE-D3(BJ)": 154.1, "ωB97M-V in C-PCM": 115.7}, {"member": "Ge(SiH₃)₃–H", "note": "Oxidation in one step.", "ωB97M-V": 139.8, "PBE0-D3(BJ)": 114.1, "r²SCAN-D4": 77.7, "LC-ωPBE-D3(BJ)": 166.0, "ωB97M-V in C-PCM": 145.0}], "agreement": {"margin": 4.0, "all methods": {"on_each_member's_sign": {"agree": 4, "disagree": 0}, "on_each_pair's_order": {"agree": 5, "disagree": 0, "too_close_to_tell": 1}}, "PBE0-D3(BJ) against ωB97M-V": {"on_each_member's_sign": {"agree": 4, "disagree": 0}, "on_each_pair's_order": {"agree": 6, "disagree": 0}, "mean_difference": -18.0, "mean_absolute_difference_as_percent_of_the_mean_size": 14.8, "mean_absolute_difference_in_changes_between_members_as_percent_of_their_mean_size": 30.5}, "r²SCAN-D4 against ωB97M-V": {"on_each_member's_sign": {"agree": 4, "disagree": 0}, "on_each_pair's_order": {"agree": 5, "disagree": 0, "too_close_to_tell": 1}, "mean_difference": -54.1, "mean_absolute_difference_as_percent_of_the_mean_size": 44.4, "mean_absolute_difference_in_changes_between_members_as_percent_of_their_mean_size": 32.0}, "LC-ωPBE-D3(BJ) against ωB97M-V": {"on_each_member's_sign": {"agree": 4, "disagree": 0}, "on_each_pair's_order": {"agree": 6, "disagree": 0}, "mean_difference": 28.0, "mean_absolute_difference_as_percent_of_the_mean_size": 23.0, "mean_absolute_difference_in_changes_between_members_as_percent_of_their_mean_size": 10.3}, "ωB97M-V in C-PCM against ωB97M-V": {"on_each_member's_sign": {"agree": 4, "disagree": 0}, "on_each_pair's_order": {"agree": 6, "disagree": 0}, "mean_difference": -6.25, "mean_absolute_difference_as_percent_of_the_mean_size": 7.3, "mean_absolute_difference_in_changes_between_members_as_percent_of_their_mean_size": 44.6}}}, {"quantity": "the path's highest free energy above the separate reactants at 25 °C, in kJ/mol", "methods_and_checks": ["Each cluster is a free molecule, whose name gives the bond that breaks after a dash, or as atoms 1 and 2 of its SMILES, and one step's rate isn't a film's etch rate. The functionals' values are def2-TZVPD single points by PySCF 2.15.1, in SMD water unless another continuum is named, on B3LYP-D4's structures, which a learned potential proposed, and with B3LYP-D4's vibrations. Any CCSD(T) is Psi4 1.11's DLPNO, with MP2's correction to the basis limit and ωB97M-V's solvation. The separate reactants are the cluster alone, and the etchant with its waters, each at 1 mol/L but for water, which is pure. Every method's barrier is along the path whose top is the lowest found by ωB97M-V, though it may start from a minimum beside that path, and every method's highest free energy is on that same path, which needn't be the lowest by the other methods. These calculations missed their check against measurements. ωB97M-V's barriers are 13 kJ/mol (17%) off on average for molecules in water, and order 49 of 53 clearly different pairs rightly, but its differences are about as far off as the measured ones are large. Against films' etch rates it's 27 kJ/mol (30%) off for Si, Ge and their compounds, and 44 (54%) too low for metals' oxides. It orders only 24 of 35 clear pairs of films rightly, and wrongly makes nitride faster than silica in dilute HF, and Ge slower than Si in H₂O₂.", "In our oxidations by peroxides, ωB97M-V is on average 14 kJ/mol (about 12% of the barrier) above CCSD(T) at 100 highest saddles whose O–O is over 1.7 Å, by up to 49, but on average level with it at 292 shorter ones. So a barrier with a long O–O is probably too high, and its choice between two mechanisms with unlike O–O lengths is unreliable.", "The products' complex is the lowest oxidised form that was found, which may lie further steps beyond the last saddle."], "members": [{"member": "Ge(OH)₃–H", "ωB97M-V": 106.7, "PBE0-D3(BJ)": 91.7, "r²SCAN-D4": 54.6, "LC-ωPBE-D3(BJ)": 136.7, "CCSD(T)": 102.9, "ωB97M-V in C-PCM": 92.7}, {"member": "Ge(SiH₃)(OH)₂–H", "ωB97M-V": 114.2, "PBE0-D3(BJ)": 99.3, "r²SCAN-D4": 63.9, "LC-ωPBE-D3(BJ)": 142.0, "ωB97M-V in C-PCM": 105.3}, {"member": "Ge(SiH₃)₂(OH)–H", "ωB97M-V": 126.2, "PBE0-D3(BJ)": 109.7, "r²SCAN-D4": 74.3, "LC-ωPBE-D3(BJ)": 154.1, "ωB97M-V in C-PCM": 115.7}, {"member": "Ge(SiH₃)₃–H", "ωB97M-V": 139.8, "PBE0-D3(BJ)": 114.1, "r²SCAN-D4": 77.7, "LC-ωPBE-D3(BJ)": 166.0, "ωB97M-V in C-PCM": 145.0}], "agreement": {"margin": 4.0, "all methods": {"on_each_member's_sign": {"agree": 4, "disagree": 0}, "on_each_pair's_order": {"agree": 5, "disagree": 0, "too_close_to_tell": 1}}, "PBE0-D3(BJ) against ωB97M-V": {"on_each_member's_sign": {"agree": 4, "disagree": 0}, "on_each_pair's_order": {"agree": 6, "disagree": 0}, "mean_difference": -18.0, "mean_absolute_difference_as_percent_of_the_mean_size": 14.8, "mean_absolute_difference_in_changes_between_members_as_percent_of_their_mean_size": 30.5}, "r²SCAN-D4 against ωB97M-V": {"on_each_member's_sign": {"agree": 4, "disagree": 0}, "on_each_pair's_order": {"agree": 5, "disagree": 0, "too_close_to_tell": 1}, "mean_difference": -54.1, "mean_absolute_difference_as_percent_of_the_mean_size": 44.4, "mean_absolute_difference_in_changes_between_members_as_percent_of_their_mean_size": 32.0}, "LC-ωPBE-D3(BJ) against ωB97M-V": {"on_each_member's_sign": {"agree": 4, "disagree": 0}, "on_each_pair's_order": {"agree": 6, "disagree": 0}, "mean_difference": 28.0, "mean_absolute_difference_as_percent_of_the_mean_size": 23.0, "mean_absolute_difference_in_changes_between_members_as_percent_of_their_mean_size": 10.3}, "ωB97M-V in C-PCM against ωB97M-V": {"on_each_member's_sign": {"agree": 4, "disagree": 0}, "on_each_pair's_order": {"agree": 6, "disagree": 0}, "mean_difference": -7.05, "mean_absolute_difference_as_percent_of_the_mean_size": 7.9, "mean_absolute_difference_in_changes_between_members_as_percent_of_their_mean_size": 53.2}}}]}